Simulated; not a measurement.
{"formula": "SrPd2Ag", "space_group": "R-3m", "property": "plasma frequency and Fermi velocity", "method": {"name": "r²SCAN", "program": "The DFT code and BoltzTraP2 26.3.1", "known_error": "In our tests on 28 metals, its plasma frequencies missed the measured ones by 13% in the median and were mostly too high, most of all in the magnets Fe and FeSn, at 1.7 and 2.6 times the measured."}, "notes": ["BoltzTraP2 interpolated the bands from 266 irreducible k-points. The sums over the Fermi surface are at 300 K, without spin–orbit coupling. The plasma frequency is Drude's, unscreened. All electrons are taken to have one mean free path λ, which isn't calculated. Correlations that make electrons heavier are left out."], "structure": {"cell": {"a": 5.599, "c": 26.837}, "sites": [["Sr", "3a", 0, 0, 0], ["Sr", "6c", 0, 0, 0.1378], ["Pd", "18h", 0.1651, 0.8349, 0.2496], ["Ag", "3b", 0, 0, 0.5], ["Ag", "6c", 0, 0, 0.3334]], "relaxed_in": "r²SCAN", "starting_structure": "a guess, made by putting other elements into another crystal's structure, and relaxing or resizing it with learned potentials"}, "values": {"plasma_frequency_eV": 3.35, "rms_fermi_velocity_1e5_m_per_s": 5.41, "resistivity_times_mean_free_path_1e-16_ohm_m2": 25.9, "lowest_plasma_frequency_eV": 3.33, "highest_plasma_frequency_eV": 3.39, "resistivity_times_mean_free_path_along_best_axis_1e-16_ohm_m2": 25.0, "resistivity_times_mean_free_path_along_worst_axis_1e-16_ohm_m2": 26.4}, "ground_state": {"method": "r²SCAN", "program": "dft", "energy_above_hull_meV_per_atom": 1, "magnetic_order": "none"}, "notes_on_the_results": {"notes": ["The plasma frequency is 3.33 eV in the ab plane and 3.39 along c, with a root mean square of 3.35. On their own k-mesh, these sums have 0.30 states per eV and atom at the Fermi level.", "The resistivity times λ is 26.4 × 10⁻¹⁶ Ω m² in the ab plane and 25.0 along c, with a harmonic mean of 25.9."]}, "run_times": {"this_property": ["r²SCAN single point with band energies (12 atoms, 196 k-points, bands at 42 k-points): 28 s on 4 vCPUs (AMD EPYC).", "r²SCAN single point with band energies, 4 runs (12 atoms, 196 k-points): from 15 s (bands at 98 k-points) to 42 s (bands at 320 k-points) on 16 vCPUs (AMD EPYC), summing to 1.8 min.", "BoltzTraP2, band interpolation and Boltzmann transport, 3 runs (12 atoms, 7 bands): from 4 s (42 irreducible k-points) to 5 s (266 irreducible k-points) on 4 vCPUs (AMD EPYC), summing to 13 s.", "Together these used 32 vCPU-minutes."]}}